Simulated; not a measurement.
{"material": "amorphous Si₈₈Al₁₂ oxynitride with 7% N", "family": "silicate, aluminate and oxynitride glasses", "design": {"Al": 12, "Mg": 0, "Sr": 0, "La": 0, "Y": 0, "Sc": 0, "Ta": 0, "Ti": 0, "nitrogen": 7}, "nominal_atomic_percent": {"Si": 30.61, "Al": 4.17, "O": 60.65, "N": 4.57}, "method": "One small cell of this glass, which a learned potential quenched from the melt. r²SCAN in the DFT code relaxed the atoms without spin, in a cell whose volume the potential had set, and HSE06 was run on the result. A gap lies between a cell's highest filled and lowest empty levels at Γ, so tail and defect states count. The formation energy is from the elements' crystals and O₂ and N₂ molecules, with no correction. The quench is many orders of magnitude faster than any real melt's, and the glass has no hydrogen or pores, so a deposited film may be denser or lighter. This composition may crystallise, unmix or lose nitrogen when it is really melted.", "check_against_measurements": "None of these values has been checked against measurements.", "atoms_in_the_cell": {"Al": 4, "N": 4, "O": 48, "Si": 24}, "shows_crystalline_order": false, "formation_energy_ev_per_atom": -2.749, "r2scan_gap_ev": 4.366, "hse06_gap_ev": 5.338, "relaxation": {"converged": true, "steps": 7, "energy_change_ev": -0.082, "largest_force_left_ev_per_angstrom": 0.03}, "structure_from_the_learned_potential": {"cubic_cell_side_angstrom": 10.47, "positions_angstrom": {"Al": [[5.258, 5.505, 6.242], [5.438, 8.626, 6.054], [7.203, 4.834, 8.541], [10.285, 8.644, 9.411]], "N": [[9.979, 1.615, 7.118], [1.413, 4.514, 0.107], [6.634, 2.318, 1.375], [7.15, 4.693, 1.233]], "O": [[3.051, 0.582, 3.211], [1.558, 0.338, 7.462], [0.242, 4.397, 4.767], [1.233, 2.141, 4.116], [8.049, 3.326, 8.337], [9.509, 2.973, 0.699], [9.366, 6.746, 6.874], [5.51, 9.644, 7.482], [7.697, 10.246, 1.534], [6.959, 5.589, 6.888], [4.368, 6.94, 6.891], [9.397, 8.694, 0.359], [2.872, 4.165, 4.532], [7.493, 7.455, 1.451], [3.253, 3.385, 8.837], [8.533, 3.363, 5.707], [4.898, 3.982, 2.864], [1.454, 2.065, 1.46], [1.268, 9.504, 9.78], [3.2, 6.045, 9.18], [1.175, 8.011, 3.633], [9.568, 5.809, 0.972], [4.275, 4.296, 0.568], [1.449, 7.097, 1.112], [5.238, 10.446, 2.111], [0.918, 2.231, 9.321], [1.62, 6.189, 7.087], [2.611, 8.425, 7.866], [0.208, 6.71, 9.202], [1.781, 2.916, 6.575], [8.717, 3.514, 3.107], [4.637, 3.95, 6.608], [7.793, 6.13, 9.522], [10.399, 9.778, 5.325], [5.2, 1.754, 7.969], [9.803, 9.333, 7.877], [5.655, 4.244, 8.927], [9.151, 8.729, 3.097], [8.423, 5.757, 4.658], [3.015, 6.075, 2.867], [5.009, 5.839, 4.587], [0.535, 0.007, 2.836], [3.629, 0.076, 9.115], [6.042, 0.26, 10.01], [3.376, 8.602, 2.345], [7.006, 7.847, 5.792], [4.703, 9.323, 4.588], [10.214, 4.366, 7.609]], "Si": [[2.25, 7.451, 2.509], [2.317, 9.793, 8.642], [5.181, 0.268, 8.617], [4.712, 3.283, 8.055], [0.074, 9.227, 3.757], [1.609, 1.213, 2.853], [9.125, 3.118, 7.194], [7.973, 6.591, 5.999], [10.309, 10.411, 6.825], [1.549, 3.427, 5.02], [5.629, 3.837, 1.417], [6.363, 0.608, 1.12], [2.97, 6.854, 7.774], [1.082, 2.002, 7.726], [0.559, 6.001, 0.31], [8.133, 3.285, 1.583], [8.43, 8.806, 1.618], [3.959, 5.033, 3.692], [0.651, 2.926, 0.318], [0.095, 5.958, 7.638], [4.14, 9.824, 3.135], [9.099, 4.273, 4.482], [7.952, 6.092, 0.662], [3.084, 4.573, 9.956]]}}, "structure_relaxed_by_dft": {"cubic_cell_side_angstrom": 10.47, "positions_angstrom": {"Al": [[5.238, 5.492, 6.249], [5.475, 8.667, 6.038], [7.193, 4.839, 8.558], [10.28, 8.667, 9.402]], "N": [[9.956, 1.615, 7.117], [1.421, 4.514, 0.113], [6.639, 2.319, 1.376], [7.158, 4.696, 1.23]], "O": [[3.063, 0.585, 3.2], [1.524, 0.339, 7.461], [0.235, 4.37, 4.787], [1.226, 2.113, 4.122], [8.012, 3.313, 8.334], [9.511, 2.975, 0.686], [9.374, 6.706, 6.867], [5.516, 9.663, 7.479], [7.706, 10.244, 1.512], [6.954, 5.572, 6.878], [4.374, 6.932, 6.914], [9.411, 8.678, 0.363], [2.864, 4.147, 4.518], [7.497, 7.458, 1.462], [3.264, 3.378, 8.86], [8.499, 3.374, 5.712], [4.913, 3.99, 2.875], [1.463, 2.072, 1.461], [1.268, 9.516, 9.784], [3.205, 6.048, 9.196], [1.181, 8.022, 3.625], [9.576, 5.815, 0.98], [4.281, 4.306, 0.576], [1.443, 7.102, 1.116], [5.247, 10.441, 2.109], [0.92, 2.214, 9.32], [1.631, 6.163, 7.103], [2.608, 8.42, 7.87], [0.212, 6.712, 9.205], [1.777, 2.903, 6.583], [8.74, 3.51, 3.098], [4.599, 3.952, 6.618], [7.801, 6.135, 9.534], [10.407, 9.798, 5.306], [5.227, 1.771, 7.978], [9.799, 9.336, 7.856], [5.633, 4.288, 8.928], [9.157, 8.738, 3.092], [8.422, 5.748, 4.648], [3.008, 6.065, 2.86], [4.976, 5.851, 4.602], [0.546, 0.002, 2.8], [3.616, 0.1, 9.09], [6.016, 0.271, 10.017], [3.385, 8.6, 2.345], [7.034, 7.855, 5.784], [4.717, 9.331, 4.58], [10.204, 4.344, 7.635]], "Si": [[2.26, 7.453, 2.508], [2.314, 9.792, 8.648], [5.178, 0.286, 8.616], [4.715, 3.294, 8.065], [0.085, 9.238, 3.735], [1.619, 1.206, 2.848], [9.082, 3.111, 7.195], [7.97, 6.568, 5.995], [10.318, 10.414, 6.81], [1.547, 3.41, 5.017], [5.637, 3.843, 1.424], [6.365, 0.605, 1.123], [2.98, 6.851, 7.785], [1.054, 2.007, 7.723], [0.561, 6.006, 0.311], [8.131, 3.292, 1.579], [8.433, 8.801, 1.614], [3.955, 5.027, 3.693], [0.655, 2.927, 0.322], [0.105, 5.93, 7.641], [4.15, 9.825, 3.129], [9.093, 4.258, 4.487], [7.956, 6.102, 0.672], [3.1, 4.574, 9.958]]}}, "run_times": ["a learned potential's quench at 7 K/ps in LAMMPS, 4 melts to a run, 4 runs (400 to 402 atoms): 4,399 to 4,582 s each on 4 vCPUs (AMD EPYC).", "a learned potential's quench of 6 small cells in LAMMPS (83 atoms): 245 s on 4 vCPUs (AMD EPYC).", "r²SCAN relaxation, 6 runs (78 to 83 atoms): 14 to 71 s each on 16 vCPUs (AMD EPYC, Intel Xeon).", "r²SCAN single point, 6 runs (78 to 83 atoms): 5 to 11 s each on 16 vCPUs (AMD EPYC, Intel Xeon).", "HSE06 single point, 6 runs (78 to 83 atoms): 13 to 32 s each on 16 vCPUs (AMD EPYC, Intel Xeon)."]}